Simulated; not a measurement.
{"formula": "Sr6Ga2RuO12", "space_group": "C2/m", "property": "Bader charges", "method": {"name": "r²SCAN, with Bader's analysis of the density", "program": "our DFT code", "known_error": "In our tests on over 100 crystals, our DFT code's and VASP's mean charges of an element differed by 0.01 e in the median, and by about 0.3 e at most, in perchlorates, where our DFT code's match a calculation with all the electrons."}, "notes": ["Sites are numbered by element in the order of the structure's list, and are given only where an element's atoms differ by 0.05 e or more.", "A range is over the atoms of one site, which the magnetic order or its distortion makes unlike.", "A Bader charge is not an oxidation state: in a salt it's usually smaller, and in an alloy it also counts how the atoms share the space.", "Our own script averages the atoms' charges, and gives any maximum of the density on a bond between two like atoms of a non-metal or metalloid to those atoms.", "The remaining notes are on the crystal's structure and ground state.", "r²SCAN can choose the wrong magnetic order, or give one to a crystal that really has none."], "caution": "The crystal's structure or ground state is in some doubt; see the notes after the results.", "structure": {"cell": {"a": 16.57, "b": 5.521, "c": 6.813, "beta": 113.8}, "sites": [["Sr", "4i", 0.1244, 0, 0.7182], ["Sr", "4i", 0.2196, 0, 0.2877], ["Sr", "4i", 0.4522, 0, 0.7078], ["Ga", "4i", 0.3301, 0, 0.999], ["Ru", "2a", 0, 0, 0], ["O", "4e", 0.25, 0.25, 0], ["O", "4i", 0.0522, 0, 0.3137], ["O", "4i", 0.2855, 0, 0.6819], ["O", "4i", 0.3907, 0, 0.3169], ["O", "8j", 0.0808, 0.2445, 0.9995]], "relaxed_in": "r²SCAN", "starting_structure": "a guess, made by putting other elements into another crystal's structure, and relaxing or resizing it with learned potentials"}, "values": {"mean_charges_e": {"Sr": 1.6, "Ga": 1.99, "Ru": 2.18, "O": -1.31}, "charges_of_unlike_sites_e": {"O1": -1.42, "O2": -1.23, "O3": -1.42, "O4": -1.42, "O5": {"from": -1.22, "to": -1.15}}, "mean_basin_volumes_Å3": {"Sr": 16.4, "Ga": 6.7, "Ru": 9.1, "O": 13.7}}, "ground_state": {"method": "r²SCAN", "program": "our DFT code", "energy_above_hull_meV_per_atom": 17, "magnetic_order": "antiferromagnetic"}, "notes_on_the_results": {"notes": ["The remaining notes are on the crystal's structure and ground state.", "In its magnetic order, a distortion strains the crystal by up to 0.7% and shifts atoms by up to 0.04 Å, which is averaged out in the structure that is given.", "Without a U, the gap in r²SCAN of a compound with moments on an open d shell can be several times too narrow.", "The ground state leaves out spin–orbit coupling, which is strong on Ru, and can change or remove the moments, and with them the order and any gap."]}, "run_times": {"this_property": ["Our DFT code, r²SCAN single point with Bader charges (42 atoms, 192 k-points, spin-polarised): 3.9 min on 16 vCPUs (AMD EPYC)."]}}